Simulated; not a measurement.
{"material": "Pnna GeAsSe(001) on R-3m KPrO₂(10-14)", "family": "junctions of semiconductors and insulators", "design": {"substrate": "KPrO2", "film": "GeAsSe", "fit": 1}, "method": "One abrupt interface between two stoichiometric slabs in vacuum, at 0 K, with the film strained to the substrate. Indices are on the axes of each space group's standard setting. Each crystal was relaxed beforehand in r²SCAN+rVV10 in VASP. The learned potential PET-MAD ranked its faces and endings, and with D3 chose the arrangement, and but for magnetic metals and some other magnets set the film's thinning and inner displacements and each slab's far face, which DFT holds as they are. r²SCAN+rVV10 in our DFT code (PAW, 480 eV, dipole correction) relaxed up to 6 Å on each side of the interface, and the same atoms of each slab alone, for up to three pairs of endings. The values are those of the pair with the highest work of separation less the cost of its two cuts, which is the potential's less what the bare slabs gain in DFT. Band edges are those of the unstrained bulk crystals in HSE06, plus any spin–orbit shift from r²SCAN in VASP, lined up by the atoms' potentials in each slab's middle, and followed to the interface along any field there.", "check_against_measurements": {"summary": "The valence offsets were compared with published measurements on 103 pairs, whatever face was measured, and the conduction offsets on 40, many of them derived from measured gaps. They were 0.91 and 0.93 eV off (root mean square). Half of the valence offsets were within 0.38 eV, but 19 missed by over 1 eV, and the worst by 3.9 eV. Sorted afterwards, those with a face that is said to be made neutral by a partly filled plane, or with a warning of a field, did no better than predicting no change, and those with a gap of over 6 eV were about 1.2 eV off. The work and the dipole are unchecked. About a fifth of the library was added after this comparison: most of its magnets, ordered alloys and semimetals, every crystal of over 24 atoms, and those with Pr, Nd or a noble gas.", "properties": {"valence offset": {"bar": "missed, with a mean error in a change of 0.92 eV, against a bar of 0.35 and 1.76 for predicting no change", "least_change_taken_as_resolved": "0.95 eV"}, "conduction offset": {"bar": "missed, with a mean error in a change of 0.70 eV, against a bar of 0.35 and 1.42 for predicting no change", "least_change_taken_as_resolved": "0.95 eV"}}}, "warnings": ["The 4f electrons of Pr are held in the core, as for a trivalent atom, by pslibrary's PAW files with an added f projector that was set by agreement with VASP.", "In real KPrO₂, 4f levels can lie inside this gap, which may then be narrower by over 1 eV, with a higher valence edge, and neither code has them.", "Nothing tests how far the two crystals would react in time, or whether this interface could be grown. Other faces, endings or oxygen contents can give very different values."], "substrate": {"formula": "KPrO2", "space_group": "R-3m", "lattice_lengths_A": [3.647, 3.647, 18.618], "face": "(10-14)", "cells_in_the_ending": 1, "outer_planes_before_relaxing": "KPrO, O at 0.4 Å, KPrO at 2.7 Å, O at 3.0 Å", "on_the_relaxed_bare_face": "each element's outermost atom lies at a depth of 0.0 Å for K, 0.1 Å for O and 0.2 Å for Pr", "hse06_gap_eV": 5.02, "r2scan_rvv10_gap_without_spin_orbit_coupling_eV": 4.01, "spin_orbit_coupling_included": true, "bare_ionisation_energy_eV": 4.92, "bare_electron_affinity_eV": -0.1}, "film": {"formula": "GeAsSe", "space_group": "Pnna", "lattice_lengths_A": [5.091, 10.189, 11.843], "face": "(001)", "cells_in_the_ending": 1, "outer_planes_before_relaxing": "As₂Se₂, Ge₃ at 1.6 Å, Ge at 1.8 Å", "on_the_relaxed_bare_face": "each element's outermost atom lies at a depth of 0.0 Å for Se, 0.3 Å for As and 1.5 Å for Ge", "note": "The lattice lengths are the unstrained crystal's, and the bare levels the strained film's.", "hse06_gap_eV": 2.28, "r2scan_rvv10_gap_without_spin_orbit_coupling_eV": 1.83, "spin_orbit_coupling_included": true, "bare_ionisation_energy_eV": 6.11, "bare_electron_affinity_eV": 3.83}, "fit": "2 cells of GeAsSe(001) on 4 of KPrO₂(10-14), with [010] along [4-40-1], in 109.4 Å² and 208 atoms; the film is strained by +4.1% and +1.3% in the plane and −2.6% along its normal", "values": {"valence_offset_eV": -0.46, "conduction_offset_eV": -3.21, "work_of_separation_J_per_m2": 0.36, "shortest_distance_across_A": 3.26, "interface_dipole_eV": 0.72, "alignment": "staggered (type II), with the lower conduction edge in GeAsSe and the higher valence edge in KPrO₂"}, "standard_errors": {}, "definitions": {"valence_offset_eV": "The film's valence edge less the substrate's.", "conduction_offset_eV": "The film's conduction edge less the substrate's.", "work_of_separation_J_per_m2": "The energy to part the interface into two relaxed slabs, with the film still strained.", "shortest_distance_across_A": "The shortest distance between an atom of the substrate and one of the film.", "interface_dipole_eV": "How far joining raises the film's levels against the substrate's, from where a common vacuum level puts them."}, "search": ["the learned potential PET-MAD, with D3's dispersion, relaxed 32 placings, and has a work of separation of 0.57 J/m² for this one", "KPrO₂ ends, before relaxing and in one cell of its face, in KPrO, O at 0.4 Å, KPrO at 2.7 Å, O at 3.0 Å", "GeAsSe ends, before relaxing and in one cell of its face, in As₂Se₂, Ge₃ at 1.6 Å, Ge at 1.8 Å", "the potential has no spin, and was given La in place of Pr"], "other_endings": [], "bonding": "shortest distance across 3.26 Å (Se–K, the film's atom first); contacts within 1.17 times their covalent radii and 0.7 Å of both atoms' shortest: Se–K 3.7 per nm² at 3.26–3.63 Å, Se–Pr 3.7 per nm² at 3.37–3.67 Å, As–K 1.8 per nm² at 3.45–3.55 Å, As–Pr 1.8 per nm² at 3.54–3.59 Å", "structure": {"cell_A": [[7.294, 7.5, 0.0], [-7.294, 7.5, 0.0], [0.0, 0.0, 53.76]], "symbols": "O K Pr O O K Pr O O K Pr O O K Pr O O K Pr O O K Pr O O K Pr O O K Pr O O K Pr O O K Pr O O K Pr O O K Pr O O K Pr O O K Pr O O K Pr O O K Pr O O K Pr O O K Pr O O K Pr O O K Pr O O K Pr O O K Pr O O K Pr O O K Pr O O K Pr O O K Pr O O K Pr O O K Pr O Se Se As As Ge Ge Ge Ge As As Se Se Se Se As As Ge Ge Ge Ge As As Se Se Se Se As As Ge Ge Ge Ge As As Se Se Se Se As As Ge Ge Ge Ge As As Se Se Se Se As As Ge Ge Ge Ge As As Se Se Se Se As As Ge Ge Ge Ge As As Se Se Se Se As As Ge Ge Ge Ge As As Se Se Se Se As As Ge Ge Ge Ge As As Se Se", "substrate_atoms": 112, "positions_from_the_learned_potential_A": [[5.47, 6.49, 7.21], [0.0, 11.82, 7.1], [-0.0, 7.96, 7.28], [-1.82, 9.63, 7.46], [0.0, 8.25, 9.63], [5.47, 6.09, 9.89], [-1.83, 9.88, 9.83], [-0.0, 11.45, 10.08], [-1.82, 10.06, 12.33], [-0.0, 7.91, 12.52], [-0.0, 11.66, 12.52], [5.47, 5.75, 12.71], [-0.0, 11.83, 14.94], [-1.82, 9.68, 15.13], [5.47, 5.93, 15.13], [-0.0, 7.53, 15.32], [5.47, 6.11, 17.56], [-0.0, 11.45, 17.74], [-0.0, 7.7, 17.74], [-1.82, 9.3, 17.93], [0.0, 7.88, 20.14], [5.5, 5.75, 20.42], [-1.82, 9.49, 20.43], [0.0, 11.08, 20.62], [-1.82, 9.68, 22.74], [-3.65, 7.54, 23.15], [3.64, 3.83, 23.02], [-1.82, 12.78, 23.01], [1.82, 6.49, 7.21], [3.65, 4.32, 7.1], [-3.65, 7.96, 7.28], [1.82, 2.13, 7.46], [-3.65, 8.25, 9.63], [1.83, 6.09, 9.89], [1.82, 2.38, 9.83], [3.65, 3.95, 10.08], [1.82, 2.56, 12.33], [-3.65, 7.91, 12.52], [3.65, 4.16, 12.52], [1.82, 5.75, 12.71], [3.65, 4.33, 14.94], [1.82, 2.18, 15.13], [1.82, 5.93, 15.13], [-3.65, 7.53, 15.32], [1.82, 6.11, 17.56], [3.65, 3.95, 17.74], [-3.65, 7.7, 17.74], [-5.47, 9.3, 17.93], [-3.64, 7.88, 20.14], [1.84, 5.74, 20.38], [1.81, 1.98, 20.44], [-3.65, 11.08, 20.61], [1.82, 2.2, 22.75], [0.0, 0.02, 23.41], [-0.0, 3.86, 23.03], [1.83, 5.31, 22.99], [-5.47, 6.49, 7.21], [-3.64, 4.32, 7.1], [3.64, 7.96, 7.28], [1.82, 9.63, 7.46], [3.65, 8.25, 9.63], [-5.47, 6.09, 9.89], [1.82, 9.88, 9.83], [-3.65, 3.95, 10.08], [1.82, 10.06, 12.33], [3.65, 7.91, 12.52], [-3.65, 4.16, 12.52], [-5.47, 5.75, 12.71], [-3.65, 4.33, 14.94], [1.82, 9.68, 15.13], [-5.47, 5.93, 15.13], [3.65, 7.53, 15.32], [-5.47, 6.11, 17.56], [-3.65, 3.95, 17.74], [3.65, 7.7, 17.74], [1.82, 9.3, 17.93], [3.65, 7.87, 20.14], [-5.48, 5.74, 20.43], [1.83, 9.49, 20.44], [3.65, 11.07, 20.65], [1.83, 9.68, 22.76], [0.01, 7.5, 23.08], [-0.0, 11.32, 23.05], [1.83, 12.78, 23.01], [-1.83, 6.49, 7.21], [0.0, 4.32, 7.1], [-0.0, 0.46, 7.28], [-1.82, 2.13, 7.46], [0.0, 0.75, 9.63], [-1.82, 6.09, 9.89], [-1.83, 2.38, 9.83], [-0.0, 3.95, 10.08], [-1.82, 2.56, 12.33], [-0.0, 0.41, 12.52], [-0.0, 4.16, 12.52], [-1.82, 5.75, 12.71], [-0.0, 4.33, 14.94], [-1.82, 2.18, 15.13], [-1.82, 5.93, 15.13], [-0.0, 0.03, 15.32], [-1.82, 6.11, 17.56], [-0.0, 3.95, 17.74], [-0.0, 0.2, 17.74], [5.47, 9.3, 17.93], [0.0, 0.38, 20.12], [-1.84, 5.73, 20.4], [-1.83, 1.98, 20.46], [-0.0, 3.58, 20.61], [-1.81, 2.19, 22.76], [3.65, 7.45, 23.2], [-3.65, 3.83, 23.1], [-1.83, 5.3, 23.0], [-5.48, 8.09, 46.66], [5.54, 7.14, 46.66], [1.85, 6.97, 46.37], [1.85, 4.51, 46.37], [0.03, 0.12, 45.18], [3.86, 7.42, 44.99], [-0.15, 4.07, 44.99], [3.68, 3.87, 44.79], [4.26, 9.48, 43.63], [-0.56, 2.01, 43.63], [-4.16, 9.55, 43.36], [4.21, 5.69, 43.36], [2.33, 7.56, 40.88], [1.37, 3.93, 40.88], [-6.03, 7.62, 40.64], [6.08, 7.6, 40.65], [1.85, 5.74, 39.42], [1.69, 2.18, 39.27], [-1.63, 13.05, 39.26], [-1.79, 1.99, 39.09], [-3.62, 10.13, 37.85], [3.68, 5.11, 37.85], [3.72, 8.98, 37.61], [-0.01, 2.51, 37.62], [-5.49, 8.14, 35.11], [5.54, 7.1, 35.11], [1.85, 6.99, 34.87], [1.84, 4.51, 34.87], [0.02, 0.13, 33.63], [3.84, 7.43, 33.46], [-0.15, 4.06, 33.46], [3.67, 3.86, 33.29], [4.25, 9.48, 32.08], [-0.57, 2.01, 32.08], [-4.11, 9.55, 31.84], [4.15, 5.68, 31.84], [2.38, 7.56, 29.34], [1.35, 3.93, 29.35], [-6.02, 7.64, 29.15], [6.07, 7.61, 29.16], [1.85, 5.75, 27.91], [1.7, 2.17, 27.76], [-1.64, 13.07, 27.78], [-1.8, 2.01, 27.63], [-3.62, 10.15, 26.35], [3.67, 5.12, 26.37], [3.71, 9.15, 26.08], [-0.01, 2.4, 26.09], [-1.84, 4.34, 46.66], [1.89, 10.89, 46.66], [-1.8, 10.72, 46.37], [-1.79, 8.26, 46.37], [-3.62, 3.87, 45.18], [0.21, 11.17, 44.99], [-3.8, 7.82, 44.99], [0.03, 7.62, 44.79], [0.61, 13.23, 43.63], [-4.21, 5.76, 43.63], [-0.51, 5.8, 43.36], [0.57, 9.44, 43.36], [-1.31, 11.31, 40.88], [-2.28, 7.68, 40.88], [-2.39, 3.88, 40.64], [2.43, 11.35, 40.65], [-1.79, 9.49, 39.42], [-1.96, 5.93, 39.27], [2.02, 9.3, 39.26], [-5.44, 5.74, 39.09], [0.02, 6.38, 37.85], [0.04, 8.86, 37.85], [0.07, 12.73, 37.61], [-3.66, 6.26, 37.62], [-1.84, 4.39, 35.11], [1.89, 10.85, 35.11], [-1.8, 10.74, 34.87], [-1.81, 8.26, 34.87], [-3.62, 3.88, 33.63], [0.19, 11.18, 33.46], [-3.79, 7.81, 33.46], [0.02, 7.61, 33.29], [0.6, 13.23, 32.08], [-4.22, 5.76, 32.08], [-0.47, 5.8, 31.84], [0.5, 9.43, 31.84], [-1.31, 11.3, 29.37], [-2.35, 7.69, 29.33], [-2.37, 3.88, 29.19], [2.43, 11.35, 29.2], [-1.8, 9.5, 27.9], [-1.96, 5.9, 27.77], [2.01, 9.34, 27.77], [-5.44, 5.72, 27.64], [0.02, 6.37, 26.37], [0.03, 8.86, 26.36], [0.07, 12.81, 26.11], [-3.66, 6.03, 26.08]], "relaxed_positions_A": [[5.47, 6.49, 7.21], [0.0, 11.82, 7.1], [-0.0, 7.96, 7.28], [-1.82, 9.63, 7.46], [0.0, 8.25, 9.63], [5.47, 6.09, 9.89], [-1.83, 9.88, 9.83], [-0.0, 11.45, 10.08], [-1.82, 10.06, 12.33], [0.0, 7.91, 12.52], [0.0, 11.66, 12.52], [5.47, 5.75, 12.71], [0.0, 11.83, 14.94], [-1.82, 9.68, 15.13], [5.47, 5.93, 15.13], [0.0, 7.53, 15.32], [5.47, 6.11, 17.56], [0.0, 11.45, 17.74], [0.0, 7.7, 17.74], [-1.82, 9.3, 17.93], [0.0, 7.88, 20.18], [5.5, 5.74, 20.38], [-1.82, 9.45, 20.38], [0.01, 11.08, 20.62], [-1.83, 9.64, 22.75], [-3.65, 7.52, 23.04], [3.65, 3.8, 22.9], [-1.81, 12.77, 23.07], [1.82, 6.49, 7.21], [3.65, 4.32, 7.1], [-3.65, 7.96, 7.28], [1.82, 2.13, 7.46], [-3.65, 8.25, 9.63], [1.83, 6.09, 9.89], [1.82, 2.38, 9.83], [3.65, 3.95, 10.08], [1.82, 2.56, 12.33], [-3.65, 7.91, 12.52], [3.65, 4.16, 12.52], [1.82, 5.75, 12.71], [3.65, 4.33, 14.94], [1.82, 2.18, 15.13], [1.82, 5.93, 15.13], [-3.65, 7.53, 15.32], [1.82, 6.11, 17.56], [3.65, 3.95, 17.74], [-3.65, 7.7, 17.74], [-5.47, 9.3, 17.93], [-3.65, 7.88, 20.18], [1.83, 5.73, 20.34], [1.81, 1.94, 20.4], [-3.64, 11.09, 20.59], [1.82, 2.17, 22.76], [0.01, 0.0, 23.22], [-0.0, 3.83, 22.92], [1.83, 5.3, 23.02], [-5.47, 6.49, 7.21], [-3.64, 4.32, 7.1], [3.64, 7.96, 7.28], [1.82, 9.63, 7.46], [3.65, 8.25, 9.63], [-5.47, 6.09, 9.89], [1.82, 9.88, 9.83], [-3.65, 3.95, 10.08], [1.82, 10.06, 12.33], [3.65, 7.91, 12.52], [-3.65, 4.16, 12.52], [-5.47, 5.75, 12.71], [-3.65, 4.33, 14.94], [1.82, 9.68, 15.13], [-5.47, 5.93, 15.13], [3.65, 7.53, 15.32], [-5.47, 6.11, 17.56], [-3.65, 3.95, 17.74], [3.65, 7.7, 17.74], [1.82, 9.3, 17.93], [3.65, 7.87, 20.18], [-5.47, 5.73, 20.4], [1.84, 9.45, 20.4], [3.65, 11.08, 20.65], [1.83, 9.63, 22.78], [-0.0, 7.47, 22.99], [0.0, 11.26, 22.94], [1.82, 12.78, 23.07], [-1.83, 6.49, 7.21], [0.0, 4.32, 7.1], [-0.0, 0.46, 7.28], [-1.82, 2.13, 7.46], [0.0, 0.75, 9.63], [-1.82, 6.09, 9.89], [-1.83, 2.38, 9.83], [-0.0, 3.95, 10.08], [-1.82, 2.56, 12.33], [0.0, 0.41, 12.52], [0.0, 4.16, 12.52], [-1.82, 5.75, 12.71], [0.0, 4.33, 14.94], [-1.82, 2.18, 15.13], [-1.82, 5.93, 15.13], [0.0, 0.03, 15.32], [-1.82, 6.11, 17.56], [0.0, 3.95, 17.74], [0.0, 0.2, 17.74], [5.47, 9.3, 17.93], [0.0, 0.37, 20.18], [-1.85, 5.72, 20.36], [-1.82, 1.94, 20.42], [-0.0, 3.59, 20.6], [-1.81, 2.15, 22.79], [3.65, 7.43, 23.08], [-3.64, 3.79, 22.99], [-1.83, 5.31, 23.03], [-5.48, 8.09, 46.56], [5.54, 7.14, 46.56], [1.85, 6.97, 46.27], [1.85, 4.51, 46.27], [0.02, 0.12, 45.09], [3.86, 7.41, 44.9], [-0.15, 4.07, 44.89], [3.68, 3.87, 44.69], [4.26, 9.47, 43.54], [-0.56, 2.01, 43.53], [-4.16, 9.55, 43.26], [4.21, 5.69, 43.26], [2.33, 7.55, 40.78], [1.37, 3.92, 40.79], [-6.04, 7.62, 40.54], [6.08, 7.6, 40.55], [1.85, 5.74, 39.33], [1.69, 2.18, 39.17], [-1.63, 13.05, 39.17], [-1.8, 1.98, 38.99], [-3.63, 10.12, 37.75], [3.68, 5.11, 37.76], [3.72, 8.97, 37.52], [-0.01, 2.51, 37.52], [-5.49, 8.14, 35.01], [5.54, 7.1, 35.01], [1.85, 6.98, 34.77], [1.84, 4.5, 34.77], [0.02, 0.12, 33.53], [3.83, 7.42, 33.36], [-0.15, 4.06, 33.36], [3.67, 3.86, 33.2], [4.25, 9.48, 31.98], [-0.57, 2.01, 31.98], [-4.12, 9.55, 31.74], [4.15, 5.68, 31.74], [2.42, 7.57, 29.25], [1.29, 3.92, 29.26], [-6.02, 7.63, 29.0], [6.08, 7.6, 29.01], [1.85, 5.74, 27.83], [1.68, 2.19, 27.64], [-1.63, 13.05, 27.63], [-1.81, 2.0, 27.47], [-3.62, 10.15, 26.25], [3.67, 5.12, 26.24], [3.69, 9.14, 25.95], [-0.01, 2.38, 25.96], [-1.84, 4.34, 46.56], [1.89, 10.89, 46.56], [-1.8, 10.72, 46.27], [-1.79, 8.26, 46.27], [-3.62, 3.87, 45.09], [0.21, 11.16, 44.9], [-3.8, 7.82, 44.89], [0.03, 7.62, 44.69], [0.61, 13.22, 43.54], [-4.21, 5.76, 43.53], [-0.51, 5.8, 43.26], [0.56, 9.44, 43.26], [-1.32, 11.3, 40.78], [-2.28, 7.67, 40.79], [-2.39, 3.87, 40.54], [2.43, 11.35, 40.55], [-1.8, 9.49, 39.33], [-1.96, 5.93, 39.17], [2.02, 9.3, 39.17], [-5.44, 5.73, 38.99], [0.02, 6.37, 37.75], [0.04, 8.86, 37.76], [0.07, 12.72, 37.52], [-3.66, 6.26, 37.52], [-1.85, 4.39, 35.01], [1.89, 10.85, 35.01], [-1.8, 10.73, 34.77], [-1.81, 8.25, 34.77], [-3.62, 3.87, 33.53], [0.19, 11.17, 33.36], [-3.79, 7.81, 33.36], [0.02, 7.61, 33.2], [0.6, 13.23, 31.98], [-4.22, 5.76, 31.98], [-0.47, 5.8, 31.74], [0.5, 9.43, 31.74], [-1.26, 11.31, 29.26], [-2.41, 7.67, 29.23], [-2.39, 3.88, 29.05], [2.42, 11.35, 29.05], [-1.81, 9.49, 27.83], [-1.98, 5.91, 27.64], [2.01, 9.31, 27.66], [-5.45, 5.71, 27.45], [0.02, 6.37, 26.26], [0.02, 8.85, 26.27], [0.05, 12.84, 25.94], [-3.64, 5.99, 25.93]], "largest_force_eV_per_A": 0.042}, "run_times": ["structure search with the learned potential PET-MAD and D3 (208 atoms): 482 s on 16 vCPUs (AMD EPYC).", "r²SCAN+rVV10 potentials and edges of a bulk crystal in our DFT code, 2 runs (4 to 24 atoms): 7 to 32 s each on 16 vCPUs (AMD EPYC, Intel Xeon).", "HSE06 band edges of a bulk crystal in our DFT code (4 atoms): 38 s on 16 vCPUs (AMD EPYC).", "HSE06 band edges of a bulk crystal in our DFT code (24 atoms): 33 s on 60 vCPUs (Intel Xeon).", "r²SCAN+rVV10 relaxation of a slab in our DFT code, 3 runs (96 to 208 atoms): 75 to 1,665 s each on 16 vCPUs (AMD EPYC, Intel Xeon).", "r²SCAN+rVV10 single point of a slab in our DFT code, 3 runs (96 to 208 atoms): 39 to 446 s each on 16 vCPUs (Intel Xeon)."]}